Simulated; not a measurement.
{"series": "Thermal ALD from NiCl2 and Al(C2H5)3", "what_changes": "the film or its face", "about": "These values are gathered from the members' own records, and the series may have further members that aren't given here. A pair of members is compared in the methods that have both. The methods disagree on it if two put it in opposite orders, each by more than any stated margin, and it's otherwise too close to tell if one is within that margin. Signs are counted likewise. A percentage is null where the mean size is within the margin. Agreement between methods doesn't show that they're right.", "quantities": [{"quantity": "the lowest temperature at which the film grows, limited or not, in K", "methods_and_checks": ["Our own mean-field simulations of thermal ALD on one face of the film, every 25 °C from 50 to 650 °C, with rate constants from plane-wave DFT: rev-vdW-DF2's structures and vibrations, and each functional's single points. Doses are 10 Pa of the precursor for 2 s and 100 Pa of each co-reactant for 10 s. optB88-vdW is close kin to rev-vdW-DF2, and RPBE has no dispersion, which can give a molecule a false barrier to landing. The model has only the film's own surface and buries free carbon only where a quantity says so, so it can miss the decomposition that ends a real window. It assumes that by-products never return, so that an uphill cycle can run, that a dose of Si or B limits itself, and that just one layer of a compound film can react in a cycle, and mixes freely. It also assumes that H and a co-reactant's own species don't crowd the precursor's, though in DFT's layers they do. Many windows rest on that, so a note gives rev-vdW-DF2's value with shared crowding where it differs. Each cycle has its own list of steps, whose choice can change a carbon-bearing precursor's growth hundreds of times, and decide whether there is any. A full layer can jam, since a step's products need their whole size in it, which can give a false lack of growth. Growth can be very sensitive to those sizes: making one residue 7% smaller cut one cycle's a hundredfold, and giving fragments that differ only in H their own sizes, in place of one, moved some onsets by over 200 K, in several functionals alike. Growth counts as the film's where it's near its composition, the precursor doesn't go on depositing with its residues, and no one foreign solid stays favoured, with over one atom a nm² of its foreign elements on the face, through all the doses (in unlimited growth, the precursor's) of the last cycle, or of most of the last ones where they swing. One usually is after some dose, so a real film may be impure. Growth doesn't count as self-limited where a longer dose of the precursor, or of a co-reactant with Al or Zn, was found to raise the deposit steeply, to several layers. All four functionals put every checked deposition from a halide, a carbonyl or RuO4 too far uphill, by about half of its enthalpy's mean size, so a lack of growth, or etching, may be false even where they agree. This model missed our pass mark against published processes (70% of each outcome right, and temperatures within 50 K, better than guessing their median and 75% in order). So did an earlier version, whose cases guided its changes. It ran at its own doses, on flat faces, and is fitted to no case, but wasn't built blind to any. Growth counted, self-limited or not, at any temperature that the paper tried, unless one foreign solid stayed favoured. The figures are rev-vdW-DF2's. Its new cases are too few for a pass. Of 6 processes that grew the metal, it grew it in 3, but all of those are just old cases with one more dose. In 6 that grew an oxide or a nitride, it grew no metal, but nothing else either. For 7 precursors, its temperatures of decomposition were a mean 219 K from the published ones (42% of the absolute temperature; +162 K with its sign), or 120 K (23%; +40 K) if their carbon can become graphite, against 85 K for guessing their median. Many of the published ones are only upper bounds, and one is disputed. On the old cases, which are no test of the changes, it grew the metal in 19 of the 24 that did (RPBE in 4, and rev-vdW-DF2 in 2 if every adsorbate crowds every other), and wrongly in 3 of the 11 that didn't. It was off by 78 K (16%; +58 K) in 18 lowest reported temperatures of growth, against 47 K for guessing, and by 267 K (50%; +255 K) in 8 of decomposition, or 126 K (24%; +37 K) with graphite, against 86 K. Temperatures outside 50 to 650 °C count as those ends, and without graphite 9 of the 15 precursors didn't decompose below 650 °C. Most of the processes that grew the metal burn the ligands of Ru, Rh or Ir, and none confirms the model's growth from a chloride, or of a silicide or an aluminide. The model also missed our pass mark on published processes for Co, Cu, Ni, Pt, W and four nitrides, with no silicide or aluminide among them. They were listed beforehand, but the model was then changed after runs on closely related cycles, and a few weren't calculated. In rev-vdW-DF2 it grew the metal in 13 of 15 that did (7 if every adsorbate crowds every other, and 4 in RPBE), though two of those were only a Cu precursor's own decomposition. The count stayed at 13 until more of nitrogen's steps were added, which made it 14, but that came after these results had been seen, so the gain is no test. It grew the metal in just 2 of 12 more that had been set aside as poorer tests. It grew a conducting nitride in 2 of 10 that did, and only from 450 °C. Of 28 that gave an oxide, another nitride or nothing, it wrongly grew the conductor in 11 (4 with that crowding), and nothing in 14. With O₂ or O₃ as the only co-reactant, all 12 processes of Co, Cu, Ni and W really gave oxides, but it gave the metal in 7. It was off by a mean 122 K (23% of the absolute temperature; +89 K with its sign) in 11 lowest reported temperatures of growth, most of all on the nitrides, against 79 K for guessing their median. In 11 temperatures of decomposition, many only bounds and none on Cu or Ni, it was off by 264 K (51%; +264 K), or 135 K (26%; +84 K) with graphite, against 66 K. Those figures count as 650 °C the 2 that didn't grow below that, and the 7 that didn't decompose (1 with graphite)."], "members": [{"member": "NiAl(100)", "note": "None up to 923 K in rev-vdW-DF2. The cycles already deposit from 373 K in rev-vdW-DF2 (solid C), and only the favouring of that solid keeps this from counting. How much of it would form wasn't calculated. Its outcome depends on steps whose tops weren't found. For this halide the functionals may err downhill. rev-vdW-DF2's enthalpy of NiCl2(g) → Ni(s) + Cl2(g) at 25 °C is 0.29 eV, 63% under CCSD(T)'s 0.78 (which uses the metal's measured sublimation), and optB88-vdW's is near it. So their growth, above all by the precursor alone, may be false or begin too cold. Any metal from the precursor by itself grows at this compound face's rates, though it would soon cover the face, so such growth may be false. In rev-vdW-DF2 NiCl2's dose is over 10,000 times its vapour pressure at 50 to 275 °C, so it would probably just condense there. The model doesn't let it, so any growth there may be false. At 100 °C in optB88-vdW; 150 °C in RPBE the cycles don't settle, but swing, and their mean is given. Such swings need the model's uniform layer, and may not be real. In rev-vdW-DF2 at 125 to 400 °C a dose converts or removes nearly all of the main solid in the one layer within reach, so with a deeper reach it might go on.", "r²SCAN+rVV10": 373.0, "optB88-vdW": 373.0, "RPBE": 398.0}, {"member": "NiAl(110)", "note": "None up to 923 K in rev-vdW-DF2, r²SCAN+rVV10, optB88-vdW and RPBE. The cycles already deposit from 548 K in rev-vdW-DF2 (solid C), 673 K in r²SCAN+rVV10 (solid C) and 648 K in optB88-vdW (solid C), and only the favouring of that solid keeps this from counting. How much of it would form wasn't calculated. For this halide the functionals may err downhill. rev-vdW-DF2's enthalpy of NiCl2(g) → Ni(s) + Cl2(g) at 25 °C is 0.29 eV, 63% under CCSD(T)'s 0.78 (which uses the metal's measured sublimation), and optB88-vdW's is near it. So their growth, above all by the precursor alone, may be false or begin too cold. Any metal from the precursor by itself grows at this compound face's rates, though it would soon cover the face, so such growth may be false. In rev-vdW-DF2 NiCl2's dose is over 10,000 times its vapour pressure at 50 to 275 °C, so it would probably just condense there. The model doesn't let it, so any growth there may be false. Growth counts as self-limited at 500 °C in optB88-vdW, but may not be saturated, since at up to 100 K less the deposit rises steeply with a longer dose. In rev-vdW-DF2 at 250 to 400 °C a dose converts or removes nearly all of the main solid in the one layer within reach, so with a deeper reach it might go on."}, {"member": "Ni₂Al₃(10-11)", "note": "With shared crowding, none. At 175 °C rev-vdW-DF2 favours solid C after Al(C2H5)3, by 0.48 eV an atom. The model keeps such atoms on top, for another dose to remove, so a real film may be less pure, or that solid. For this halide the functionals may err downhill. rev-vdW-DF2's enthalpy of NiCl2(g) → Ni(s) + Cl2(g) at 25 °C is 0.29 eV, 63% under CCSD(T)'s 0.78 (which uses the metal's measured sublimation), and optB88-vdW's is near it. So their growth, above all by the precursor alone, may be false or begin too cold. Any metal from the precursor by itself grows at this compound face's rates, though it would soon cover the face, so such growth may be false. In rev-vdW-DF2 NiCl2's dose is over 10,000 times its vapour pressure at 50 to 275 °C, so it would probably just condense there. The model doesn't let it, so any growth there may be false. In rev-vdW-DF2 at 175 to 400 °C a dose converts or removes nearly all of the main solid in the one layer within reach, so with a deeper reach it might go on.", "rev-vdW-DF2": 423.0, "r²SCAN+rVV10": 473.0, "optB88-vdW": 448.0, "RPBE": 448.0}], "agreement": {"all methods but RPBE": {"on_each_member's_sign": {"agree": 2, "disagree": 0}, "on_each_pair's_order": {"agree": 1, "disagree": 0}}, "all methods": {"on_each_member's_sign": {"agree": 2, "disagree": 0}, "on_each_pair's_order": {"agree": 1, "disagree": 0}}, "optB88-vdW against r²SCAN+rVV10": {"on_each_member's_sign": {"agree": 2, "disagree": 0}, "on_each_pair's_order": {"agree": 1, "disagree": 0}, "mean_difference": -12.5, "mean_absolute_difference_as_percent_of_the_mean_size": 3.0}, "RPBE against r²SCAN+rVV10": {"on_each_member's_sign": {"agree": 2, "disagree": 0}, "on_each_pair's_order": {"agree": 1, "disagree": 0}, "mean_difference": 0.0, "mean_absolute_difference_as_percent_of_the_mean_size": 5.9, "mean_absolute_difference_in_changes_between_members_as_percent_of_their_mean_size": 50.0}}}, {"quantity": "the lowest temperature at which the precursor by itself goes on depositing its metal, or a carbide, nitride, oxide or phosphide of it, in K", "methods_and_checks": ["Our own mean-field simulations of thermal ALD on one face of the film, every 25 °C from 50 to 650 °C, with rate constants from plane-wave DFT: rev-vdW-DF2's structures and vibrations, and each functional's single points. Doses are 10 Pa of the precursor for 2 s and 100 Pa of each co-reactant for 10 s. optB88-vdW is close kin to rev-vdW-DF2, and RPBE has no dispersion, which can give a molecule a false barrier to landing. The model has only the film's own surface and buries free carbon only where a quantity says so, so it can miss the decomposition that ends a real window. It assumes that by-products never return, so that an uphill cycle can run, that a dose of Si or B limits itself, and that just one layer of a compound film can react in a cycle, and mixes freely. It also assumes that H and a co-reactant's own species don't crowd the precursor's, though in DFT's layers they do. Many windows rest on that, so a note gives rev-vdW-DF2's value with shared crowding where it differs. Each cycle has its own list of steps, whose choice can change a carbon-bearing precursor's growth hundreds of times, and decide whether there is any. A full layer can jam, since a step's products need their whole size in it, which can give a false lack of growth. Growth can be very sensitive to those sizes: making one residue 7% smaller cut one cycle's a hundredfold, and giving fragments that differ only in H their own sizes, in place of one, moved some onsets by over 200 K, in several functionals alike. Growth counts as the film's where it's near its composition, the precursor doesn't go on depositing with its residues, and no one foreign solid stays favoured, with over one atom a nm² of its foreign elements on the face, through all the doses (in unlimited growth, the precursor's) of the last cycle, or of most of the last ones where they swing. One usually is after some dose, so a real film may be impure. Growth doesn't count as self-limited where a longer dose of the precursor, or of a co-reactant with Al or Zn, was found to raise the deposit steeply, to several layers. All four functionals put every checked deposition from a halide, a carbonyl or RuO4 too far uphill, by about half of its enthalpy's mean size, so a lack of growth, or etching, may be false even where they agree. This model missed our pass mark against published processes (70% of each outcome right, and temperatures within 50 K, better than guessing their median and 75% in order). So did an earlier version, whose cases guided its changes. It ran at its own doses, on flat faces, and is fitted to no case, but wasn't built blind to any. Growth counted, self-limited or not, at any temperature that the paper tried, unless one foreign solid stayed favoured. The figures are rev-vdW-DF2's. Its new cases are too few for a pass. Of 6 processes that grew the metal, it grew it in 3, but all of those are just old cases with one more dose. In 6 that grew an oxide or a nitride, it grew no metal, but nothing else either. For 7 precursors, its temperatures of decomposition were a mean 219 K from the published ones (42% of the absolute temperature; +162 K with its sign), or 120 K (23%; +40 K) if their carbon can become graphite, against 85 K for guessing their median. Many of the published ones are only upper bounds, and one is disputed. On the old cases, which are no test of the changes, it grew the metal in 19 of the 24 that did (RPBE in 4, and rev-vdW-DF2 in 2 if every adsorbate crowds every other), and wrongly in 3 of the 11 that didn't. It was off by 78 K (16%; +58 K) in 18 lowest reported temperatures of growth, against 47 K for guessing, and by 267 K (50%; +255 K) in 8 of decomposition, or 126 K (24%; +37 K) with graphite, against 86 K. Temperatures outside 50 to 650 °C count as those ends, and without graphite 9 of the 15 precursors didn't decompose below 650 °C. Most of the processes that grew the metal burn the ligands of Ru, Rh or Ir, and none confirms the model's growth from a chloride, or of a silicide or an aluminide. The model also missed our pass mark on published processes for Co, Cu, Ni, Pt, W and four nitrides, with no silicide or aluminide among them. They were listed beforehand, but the model was then changed after runs on closely related cycles, and a few weren't calculated. In rev-vdW-DF2 it grew the metal in 13 of 15 that did (7 if every adsorbate crowds every other, and 4 in RPBE), though two of those were only a Cu precursor's own decomposition. The count stayed at 13 until more of nitrogen's steps were added, which made it 14, but that came after these results had been seen, so the gain is no test. It grew the metal in just 2 of 12 more that had been set aside as poorer tests. It grew a conducting nitride in 2 of 10 that did, and only from 450 °C. Of 28 that gave an oxide, another nitride or nothing, it wrongly grew the conductor in 11 (4 with that crowding), and nothing in 14. With O₂ or O₃ as the only co-reactant, all 12 processes of Co, Cu, Ni and W really gave oxides, but it gave the metal in 7. It was off by a mean 122 K (23% of the absolute temperature; +89 K with its sign) in 11 lowest reported temperatures of growth, most of all on the nitrides, against 79 K for guessing their median. In 11 temperatures of decomposition, many only bounds and none on Cu or Ni, it was off by 264 K (51%; +264 K), or 135 K (26%; +84 K) with graphite, against 66 K. Those figures count as 650 °C the 2 that didn't grow below that, and the 7 that didn't decompose (1 with graphite)."], "members": [{"member": "NiAl(100)", "note": "Its outcome depends on steps whose tops weren't found. For this halide the functionals may err downhill. rev-vdW-DF2's enthalpy of NiCl2(g) → Ni(s) + Cl2(g) at 25 °C is 0.29 eV, 63% under CCSD(T)'s 0.78 (which uses the metal's measured sublimation), and optB88-vdW's is near it. So their growth, above all by the precursor alone, may be false or begin too cold. Any metal from the precursor by itself grows at this compound face's rates, though it would soon cover the face, so such growth may be false. In rev-vdW-DF2 NiCl2's dose is over 10,000 times its vapour pressure at 50 to 275 °C, so it would probably just condense there. The model doesn't let it, so any growth there may be false.", "rev-vdW-DF2": 523.0, "r²SCAN+rVV10": 923.0, "optB88-vdW": 573.0, "RPBE": 898.0}, {"member": "NiAl(110)", "note": "For this halide the functionals may err downhill. rev-vdW-DF2's enthalpy of NiCl2(g) → Ni(s) + Cl2(g) at 25 °C is 0.29 eV, 63% under CCSD(T)'s 0.78 (which uses the metal's measured sublimation), and optB88-vdW's is near it. So their growth, above all by the precursor alone, may be false or begin too cold. Any metal from the precursor by itself grows at this compound face's rates, though it would soon cover the face, so such growth may be false. In rev-vdW-DF2 NiCl2's dose is over 10,000 times its vapour pressure at 50 to 275 °C, so it would probably just condense there. The model doesn't let it, so any growth there may be false.", "rev-vdW-DF2": 623.0, "r²SCAN+rVV10": 923.0, "optB88-vdW": 648.0, "RPBE": 923.0}, {"member": "Ni₂Al₃(10-11)", "note": "For this halide the functionals may err downhill. rev-vdW-DF2's enthalpy of NiCl2(g) → Ni(s) + Cl2(g) at 25 °C is 0.29 eV, 63% under CCSD(T)'s 0.78 (which uses the metal's measured sublimation), and optB88-vdW's is near it. So their growth, above all by the precursor alone, may be false or begin too cold. Any metal from the precursor by itself grows at this compound face's rates, though it would soon cover the face, so such growth may be false. In rev-vdW-DF2 NiCl2's dose is over 10,000 times its vapour pressure at 50 to 275 °C, so it would probably just condense there. The model doesn't let it, so any growth there may be false.", "rev-vdW-DF2": 473.0, "r²SCAN+rVV10": 923.0, "optB88-vdW": 573.0, "RPBE": 898.0}], "agreement": {"all methods but RPBE": {"on_each_member's_sign": {"agree": 3, "disagree": 0}, "on_each_pair's_order": {"agree": 0, "disagree": 0, "too_close_to_tell": 3}}, "all methods": {"on_each_member's_sign": {"agree": 3, "disagree": 0}, "on_each_pair's_order": {"agree": 0, "disagree": 0, "too_close_to_tell": 3}}, "r²SCAN+rVV10 against rev-vdW-DF2": {"on_each_member's_sign": {"agree": 3, "disagree": 0}, "on_each_pair's_order": {"agree": 0, "disagree": 0, "too_close_to_tell": 3}, "mean_difference": 383.0, "mean_absolute_difference_as_percent_of_the_mean_size": 71.0, "mean_absolute_difference_in_changes_between_members_as_percent_of_their_mean_size": 100.0}, "optB88-vdW against rev-vdW-DF2": {"on_each_member's_sign": {"agree": 3, "disagree": 0}, "on_each_pair's_order": {"agree": 2, "disagree": 0, "too_close_to_tell": 1}, "mean_difference": 58.3, "mean_absolute_difference_as_percent_of_the_mean_size": 10.8, "mean_absolute_difference_in_changes_between_members_as_percent_of_their_mean_size": 50.0}, "RPBE against rev-vdW-DF2": {"on_each_member's_sign": {"agree": 3, "disagree": 0}, "on_each_pair's_order": {"agree": 0, "disagree": 0, "too_close_to_tell": 3}, "mean_difference": 367.0, "mean_absolute_difference_as_percent_of_the_mean_size": 67.9, "mean_absolute_difference_in_changes_between_members_as_percent_of_their_mean_size": 83.3}}}, {"quantity": "the width of the film's window of self-limited growth up to 400 °C, in K (25 for each temperature in it)", "methods_and_checks": ["Our own mean-field simulations of thermal ALD on one face of the film, every 25 °C from 50 to 650 °C, with rate constants from plane-wave DFT: rev-vdW-DF2's structures and vibrations, and each functional's single points. Doses are 10 Pa of the precursor for 2 s and 100 Pa of each co-reactant for 10 s. optB88-vdW is close kin to rev-vdW-DF2, and RPBE has no dispersion, which can give a molecule a false barrier to landing. The model has only the film's own surface and buries free carbon only where a quantity says so, so it can miss the decomposition that ends a real window. It assumes that by-products never return, so that an uphill cycle can run, that a dose of Si or B limits itself, and that just one layer of a compound film can react in a cycle, and mixes freely. It also assumes that H and a co-reactant's own species don't crowd the precursor's, though in DFT's layers they do. Many windows rest on that, so a note gives rev-vdW-DF2's value with shared crowding where it differs. Each cycle has its own list of steps, whose choice can change a carbon-bearing precursor's growth hundreds of times, and decide whether there is any. A full layer can jam, since a step's products need their whole size in it, which can give a false lack of growth. Growth can be very sensitive to those sizes: making one residue 7% smaller cut one cycle's a hundredfold, and giving fragments that differ only in H their own sizes, in place of one, moved some onsets by over 200 K, in several functionals alike. Growth counts as the film's where it's near its composition, the precursor doesn't go on depositing with its residues, and no one foreign solid stays favoured, with over one atom a nm² of its foreign elements on the face, through all the doses (in unlimited growth, the precursor's) of the last cycle, or of most of the last ones where they swing. One usually is after some dose, so a real film may be impure. Growth doesn't count as self-limited where a longer dose of the precursor, or of a co-reactant with Al or Zn, was found to raise the deposit steeply, to several layers. All four functionals put every checked deposition from a halide, a carbonyl or RuO4 too far uphill, by about half of its enthalpy's mean size, so a lack of growth, or etching, may be false even where they agree. This model missed our pass mark against published processes (70% of each outcome right, and temperatures within 50 K, better than guessing their median and 75% in order). So did an earlier version, whose cases guided its changes. It ran at its own doses, on flat faces, and is fitted to no case, but wasn't built blind to any. Growth counted, self-limited or not, at any temperature that the paper tried, unless one foreign solid stayed favoured. The figures are rev-vdW-DF2's. Its new cases are too few for a pass. Of 6 processes that grew the metal, it grew it in 3, but all of those are just old cases with one more dose. In 6 that grew an oxide or a nitride, it grew no metal, but nothing else either. For 7 precursors, its temperatures of decomposition were a mean 219 K from the published ones (42% of the absolute temperature; +162 K with its sign), or 120 K (23%; +40 K) if their carbon can become graphite, against 85 K for guessing their median. Many of the published ones are only upper bounds, and one is disputed. On the old cases, which are no test of the changes, it grew the metal in 19 of the 24 that did (RPBE in 4, and rev-vdW-DF2 in 2 if every adsorbate crowds every other), and wrongly in 3 of the 11 that didn't. It was off by 78 K (16%; +58 K) in 18 lowest reported temperatures of growth, against 47 K for guessing, and by 267 K (50%; +255 K) in 8 of decomposition, or 126 K (24%; +37 K) with graphite, against 86 K. Temperatures outside 50 to 650 °C count as those ends, and without graphite 9 of the 15 precursors didn't decompose below 650 °C. Most of the processes that grew the metal burn the ligands of Ru, Rh or Ir, and none confirms the model's growth from a chloride, or of a silicide or an aluminide. The model also missed our pass mark on published processes for Co, Cu, Ni, Pt, W and four nitrides, with no silicide or aluminide among them. They were listed beforehand, but the model was then changed after runs on closely related cycles, and a few weren't calculated. In rev-vdW-DF2 it grew the metal in 13 of 15 that did (7 if every adsorbate crowds every other, and 4 in RPBE), though two of those were only a Cu precursor's own decomposition. The count stayed at 13 until more of nitrogen's steps were added, which made it 14, but that came after these results had been seen, so the gain is no test. It grew the metal in just 2 of 12 more that had been set aside as poorer tests. It grew a conducting nitride in 2 of 10 that did, and only from 450 °C. Of 28 that gave an oxide, another nitride or nothing, it wrongly grew the conductor in 11 (4 with that crowding), and nothing in 14. With O₂ or O₃ as the only co-reactant, all 12 processes of Co, Cu, Ni and W really gave oxides, but it gave the metal in 7. It was off by a mean 122 K (23% of the absolute temperature; +89 K with its sign) in 11 lowest reported temperatures of growth, most of all on the nitrides, against 79 K for guessing their median. In 11 temperatures of decomposition, many only bounds and none on Cu or Ni, it was off by 264 K (51%; +264 K), or 135 K (26%; +84 K) with graphite, against 66 K. Those figures count as 650 °C the 2 that didn't grow below that, and the 7 that didn't decompose (1 with graphite)."], "members": [{"member": "NiAl(100)", "note": "Its outcome depends on steps whose tops weren't found. For this halide the functionals may err downhill. rev-vdW-DF2's enthalpy of NiCl2(g) → Ni(s) + Cl2(g) at 25 °C is 0.29 eV, 63% under CCSD(T)'s 0.78 (which uses the metal's measured sublimation), and optB88-vdW's is near it. So their growth, above all by the precursor alone, may be false or begin too cold. Any metal from the precursor by itself grows at this compound face's rates, though it would soon cover the face, so such growth may be false. In rev-vdW-DF2 NiCl2's dose is over 10,000 times its vapour pressure at 50 to 275 °C, so it would probably just condense there. The model doesn't let it, so any growth there may be false. At 100 °C in optB88-vdW; 150 °C in RPBE the cycles don't settle, but swing, and their mean is given. Such swings need the model's uniform layer, and may not be real. In rev-vdW-DF2 at 125 to 400 °C a dose converts or removes nearly all of the main solid in the one layer within reach, so with a deeper reach it might go on.", "rev-vdW-DF2": 0.0}, {"member": "NiAl(110)", "note": "For this halide the functionals may err downhill. rev-vdW-DF2's enthalpy of NiCl2(g) → Ni(s) + Cl2(g) at 25 °C is 0.29 eV, 63% under CCSD(T)'s 0.78 (which uses the metal's measured sublimation), and optB88-vdW's is near it. So their growth, above all by the precursor alone, may be false or begin too cold. Any metal from the precursor by itself grows at this compound face's rates, though it would soon cover the face, so such growth may be false. In rev-vdW-DF2 NiCl2's dose is over 10,000 times its vapour pressure at 50 to 275 °C, so it would probably just condense there. The model doesn't let it, so any growth there may be false. Growth counts as self-limited at 500 °C in optB88-vdW, but may not be saturated, since at up to 100 K less the deposit rises steeply with a longer dose. In rev-vdW-DF2 at 250 to 400 °C a dose converts or removes nearly all of the main solid in the one layer within reach, so with a deeper reach it might go on.", "rev-vdW-DF2": 0.0, "r²SCAN+rVV10": 0.0, "optB88-vdW": 0.0, "RPBE": 0.0}, {"member": "Ni₂Al₃(10-11)", "note": "For this halide the functionals may err downhill. rev-vdW-DF2's enthalpy of NiCl2(g) → Ni(s) + Cl2(g) at 25 °C is 0.29 eV, 63% under CCSD(T)'s 0.78 (which uses the metal's measured sublimation), and optB88-vdW's is near it. So their growth, above all by the precursor alone, may be false or begin too cold. Any metal from the precursor by itself grows at this compound face's rates, though it would soon cover the face, so such growth may be false. In rev-vdW-DF2 NiCl2's dose is over 10,000 times its vapour pressure at 50 to 275 °C, so it would probably just condense there. The model doesn't let it, so any growth there may be false. In rev-vdW-DF2 at 175 to 400 °C a dose converts or removes nearly all of the main solid in the one layer within reach, so with a deeper reach it might go on.", "rev-vdW-DF2": 0.0, "r²SCAN+rVV10": 0.0, "optB88-vdW": 0.0, "RPBE": 0.0}]}]}